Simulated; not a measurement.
{"material": "Amm2 BaTiO₃(100) on F-43m CdSe(100)", "family": "junctions of semiconductors and insulators", "design": {"substrate": "CdSe F-43m", "film": "BaTiO3 Amm2", "fit": 1}, "method": "One abrupt interface between two stoichiometric slabs in vacuum, at 0 K, with the film strained to the substrate. The bulk runs that line the slabs up are on that build too, but HSE06's edges are from an earlier one, and keep the places that they have there against the middle of r²SCAN+rVV10's gap. Indices are on the axes of each space group's standard setting. Each crystal was relaxed beforehand in r²SCAN+rVV10 in VASP. The learned potential PET-MAD ranked its faces and endings, and with D3 chose the arrangement, and but for magnetic metals and some other magnets set the film's thinning and inner displacements and each slab's far face, which DFT at first holds as they are. On earlier builds of our DFT code (PAW, 480 eV, dipole correction), r²SCAN+rVV10 first relaxed up to 6 Å on each side of the interface, and the same atoms of each slab alone, for up to three pairs of endings. The reported pair is the one that then had the highest work of separation less the cost of its two cuts, which is the potential's less what the bare slabs gain in DFT. Our DFT code's own optimiser moved every atom of the film, in the joined cell and alone, and the substrate's outer layers in the joined cell. The bare substrate stayed as it was. Band edges are those of the unstrained bulk crystals in HSE06, plus any spin–orbit shift, lined up by the atoms' potentials in each slab's middle, and followed to the interface along any field there. The spin–orbit shifts of CdSe and BaTiO₃ are from r²SCAN in VASP.", "check_against_measurements": {"summary": "The valence offsets were compared with published measurements on 103 pairs, whatever face was measured, and the conduction offsets on 40, many of them derived from measured gaps. They were 0.91 and 0.93 eV off (root mean square). Half of the valence offsets were within 0.38 eV, but 19 missed by over 1 eV, and the worst by 3.9 eV. Sorted afterwards, those with a face that is said to be made neutral by a partly filled plane, or with a warning of a field, did no better than predicting no change, and those with a gap of over 6 eV were about 1.2 eV off. The work and the dipole are unchecked. About a fifth of the library was added after this comparison: most of its magnets, ordered alloys and semimetals, every crystal of over 24 atoms, and those with Pr, Nd or a noble gas.", "properties": {"valence offset": {"bar": "missed, with a mean error in a change of 0.92 eV, against a bar of 0.35 and 1.76 for predicting no change", "least_change_taken_as_resolved": "0.95 eV"}, "conduction offset": {"bar": "missed, with a mean error in a change of 0.70 eV, against a bar of 0.35 and 1.42 for predicting no change", "least_change_taken_as_resolved": "0.95 eV"}}}, "known_limit": "Our DFT code often warns that a k-mesh, which is shifted off Γ, lacks the crystal's symmetry. For 107 bulk crystals with that warning, the HSE06 gaps were within 0.1 eV of VASP's. Its effect on the slabs is untested.", "warnings": ["Nothing tests how far the two crystals would react in time, or whether this interface could be grown. Other faces, endings or oxygen contents can give very different values."], "caution": "Some of these results are doubtful; see the notes after them.", "substrate": {"formula": "CdSe", "space_group": "F-43m", "lattice_lengths_A": [6.111, 6.111, 6.111], "face": "(100)", "cells_in_the_ending": 2, "outer_planes_before_relaxing": "Cd, Se₂ at 1.5 Å", "on_the_relaxed_bare_face": "each element's outermost atom lies at a depth of 0.0 Å for Cd and 0.1 Å for Se", "hse06_gap_eV": 1.39, "r2scan_rvv10_gap_without_spin_orbit_coupling_eV": 1.02, "spin_orbit_coupling_included": true, "bare_ionisation_energy_eV": 5.83, "bare_electron_affinity_eV": 4.44}, "film": {"formula": "BaTiO3", "space_group": "Amm2", "lattice_lengths_A": [3.972, 5.668, 5.683], "face": "(100)", "cells_in_the_ending": 1, "outer_planes_before_relaxing": "BaO, TiO₂ at 2.0 Å", "on_the_relaxed_bare_face": "each element's outermost atom lies at a depth of 0.0 Å for O, 0.0 Å for Ba and 1.9 Å for Ti", "note": "The lattice lengths are the unstrained crystal's, and the bare levels the strained film's.", "hse06_gap_eV": 3.52, "r2scan_rvv10_gap_without_spin_orbit_coupling_eV": 2.44, "spin_orbit_coupling_included": true, "bare_ionisation_energy_eV": 3.8, "bare_electron_affinity_eV": 0.29}, "fit": "5 cells of BaTiO₃(100) on 4 of CdSe(100), with [031] along [01-1], in 74.7 Å² and 189 atoms; the film is strained by −3.6% and −3.8% in the plane, and started at +5.9% along its normal", "values": {"valence_offset_eV": null, "conduction_offset_eV": null, "work_of_separation_J_per_m2": null, "shortest_distance_across_A": 2.1, "interface_dipole_eV": null, "alignment": null}, "standard_errors": {}, "definitions": {"valence_offset_eV": "The film's valence edge less the substrate's.", "conduction_offset_eV": "The film's conduction edge less the substrate's.", "work_of_separation_J_per_m2": "The energy to part the interface into two relaxed slabs, with the film still strained.", "shortest_distance_across_A": "The shortest distance between an atom of the substrate and one of the film.", "interface_dipole_eV": "How far joining raises the film's levels against the substrate's, from where a common vacuum level puts them."}, "search": ["CdSe(100) is made neutral by a partly filled outer plane, and ends, before relaxing and in 2 cells of its face, in Cd, Se₂ at 1.5 Å", "BaTiO₃ ends, before relaxing and in one cell of its face, in BaO, TiO₂ at 2.0 Å"], "other_endings": null, "bonding": "shortest distance across 2.10 Å (O–Cd, the film's atom first); contacts within 1.17 times their covalent radii and 0.7 Å of both atoms' shortest: O–Cd 1.3 per nm² at 2.10 Å, Ba–Se 2.7 per nm² at 3.53–3.54 Å, Ba–Cd 1.3 per nm² at 3.90 Å", "structure": {"cell_A": [[0.0, 8.642, 0.0], [-8.642, 0.0, 0.0], [0.0, 0.0, 57.6]], "symbols": "Cd Se Se Cd Cd Se Se Cd Cd Se Se Cd Cd Se Se Cd Cd Se Se Cd Cd Se Se Cd Cd Se Se Cd Cd Se Se Cd Cd Se Se Cd Cd Se Se Cd Cd Se Se Cd Cd Se Se Cd Cd Se Se Cd Cd Se Se Cd Cd Se Se Cd Cd Se Se Cd Ti O O Ba O Ti O O Ba O Ti O O Ba O Ti O O Ba O Ti O O Ba O Ti O O Ba O Ti O O Ba O Ti O O Ba O Ti O O Ba O Ti O O Ba O Ti O O Ba O Ti O O Ba O Ti O O Ba O Ti O O Ba O Ti O O Ba O Ti O O Ba O Ti O O Ba O Ti O O Ba O Ti O O Ba O Ti O O Ba O Ti O O Ba O Ti O O Ba O Ti O O Ba O Ti O O Ba O Ti O O Ba O", "substrate_atoms": 64, "positions_from_the_learned_potential_A": [[-0.01, 8.64, 7.0], [-6.77, 4.32, 7.12], [-1.88, 4.32, 7.12], [-2.16, 6.48, 8.67], [-2.17, 2.16, 8.68], [-0.0, 2.15, 10.22], [-0.01, 6.5, 10.23], [-4.32, 4.32, 11.74], [-8.64, 4.32, 11.74], [-6.48, 4.32, 13.27], [-2.16, 4.32, 13.27], [-6.48, 2.16, 14.8], [-2.16, 2.16, 14.8], [-0.0, 2.16, 16.32], [0.0, 6.48, 16.32], [-0.0, 0.0, 17.85], [0.0, 4.32, 17.85], [-6.48, 4.32, 19.38], [-2.16, 4.32, 19.38], [-2.16, 6.48, 20.91], [-2.16, 2.16, 20.91], [0.0, 2.16, 22.44], [0.0, 6.48, 22.44], [-0.0, 0.0, 23.96], [0.0, 4.32, 23.96], [-6.53, 4.33, 25.6], [-2.11, 4.32, 25.58], [-6.43, 2.13, 27.06], [-6.48, 6.54, 27.06], [-8.61, 1.88, 28.66], [-8.64, 6.71, 28.66], [-8.58, 4.3, 27.96], [-4.33, 4.31, 7.0], [-2.45, 8.64, 7.12], [-6.21, 8.64, 7.12], [-6.49, 2.16, 8.67], [-6.49, 6.48, 8.68], [-4.33, 6.47, 10.22], [-4.33, 2.17, 10.23], [-8.64, 8.64, 11.74], [-4.32, 8.64, 11.74], [-2.16, 0.0, 13.27], [-6.48, 8.64, 13.27], [-2.16, 6.48, 14.8], [-6.48, 6.48, 14.8], [-4.32, 6.48, 16.32], [-4.32, 2.16, 16.32], [-4.32, 4.32, 17.85], [-4.32, 0.0, 17.85], [-2.16, 0.0, 19.38], [-6.48, 0.0, 19.38], [-6.48, 2.16, 20.91], [-6.48, 6.48, 20.91], [-4.32, 6.48, 22.44], [-4.32, 2.16, 22.44], [-4.32, 4.32, 23.96], [-4.32, 0.0, 23.96], [-2.19, 8.61, 25.54], [-6.44, 0.01, 25.54], [-2.16, 6.49, 27.07], [-2.1, 2.11, 27.01], [-4.32, 6.24, 28.65], [-4.24, 2.49, 28.63], [-4.28, 0.04, 28.33], [-7.92, 2.84, 50.43], [-0.96, 3.72, 50.6], [-0.1, 1.13, 50.6], [-1.86, 1.98, 48.55], [-7.9, 2.85, 48.56], [-7.92, 2.84, 46.36], [-0.98, 3.72, 46.47], [-0.11, 1.13, 46.47], [-1.87, 1.98, 44.29], [-7.9, 2.85, 44.49], [-7.94, 2.83, 42.11], [-0.96, 3.74, 42.31], [-0.11, 1.15, 42.31], [-1.87, 1.98, 40.09], [-7.9, 2.85, 40.28], [-7.94, 2.83, 37.9], [-0.96, 3.74, 38.1], [-0.11, 1.15, 38.11], [-1.87, 1.98, 35.93], [-7.91, 2.85, 36.06], [-7.91, 2.85, 33.76], [-1.0, 3.7, 33.9], [-0.13, 1.12, 33.89], [-1.87, 2.0, 31.71], [-7.9, 2.87, 31.93], [-4.46, 1.12, 50.43], [-6.15, 2.0, 50.6], [-5.28, 8.04, 50.6], [-7.04, 0.26, 48.55], [-4.44, 1.12, 48.56], [-4.46, 1.12, 46.36], [-6.16, 2.0, 46.47], [-5.3, 8.04, 46.47], [-7.05, 0.25, 44.29], [-4.44, 1.13, 44.49], [-4.48, 1.1, 42.11], [-6.15, 2.01, 42.31], [-5.3, 8.06, 42.31], [-7.05, 0.25, 40.09], [-4.44, 1.13, 40.28], [-4.48, 1.1, 37.9], [-6.15, 2.01, 38.1], [-5.3, 8.06, 38.11], [-7.05, 0.25, 35.93], [-4.45, 1.12, 36.06], [-4.47, 1.11, 33.74], [-6.18, 1.98, 33.88], [-5.32, 8.03, 33.91], [-7.08, 0.26, 31.74], [-4.47, 1.08, 31.91], [-1.01, 8.03, 50.43], [-2.69, 0.27, 50.6], [-1.83, 6.32, 50.6], [-3.58, 7.17, 48.55], [-0.99, 8.04, 48.56], [-1.01, 8.03, 46.36], [-2.71, 0.27, 46.47], [-1.84, 6.31, 46.47], [-3.59, 7.17, 44.29], [-0.99, 8.04, 44.49], [-1.03, 8.01, 42.11], [-2.69, 0.28, 42.31], [-1.84, 6.33, 42.31], [-3.59, 7.17, 40.09], [-0.99, 8.04, 40.28], [-1.03, 8.01, 37.9], [-2.69, 0.28, 38.1], [-1.84, 6.33, 38.11], [-3.6, 7.16, 35.93], [-0.99, 8.04, 36.05], [-1.01, 8.05, 33.76], [-2.73, 0.26, 33.9], [-1.86, 6.3, 33.89], [-3.58, 7.14, 31.83], [-1.01, 8.06, 31.93], [-6.19, 6.3, 50.43], [-7.87, 7.18, 50.6], [-7.01, 4.59, 50.6], [-0.13, 5.44, 48.55], [-6.17, 6.31, 48.56], [-6.19, 6.3, 46.36], [-7.89, 7.18, 46.47], [-7.03, 4.58, 46.47], [-0.14, 5.44, 44.29], [-6.17, 6.31, 44.49], [-6.21, 6.29, 42.11], [-7.88, 7.2, 42.31], [-7.03, 4.6, 42.31], [-0.14, 5.44, 40.09], [-6.17, 6.31, 40.28], [-6.21, 6.29, 37.9], [-7.88, 7.2, 38.1], [-7.03, 4.6, 38.11], [-0.14, 5.44, 35.93], [-6.18, 6.31, 36.06], [-6.19, 6.31, 33.76], [-7.91, 7.18, 33.88], [-7.05, 4.58, 33.91], [-0.14, 5.46, 31.81], [-6.2, 6.31, 31.93], [-2.73, 4.57, 50.43], [-4.42, 5.45, 50.6], [-3.56, 2.86, 50.6], [-5.31, 3.71, 48.55], [-2.71, 4.58, 48.56], [-2.74, 4.57, 46.36], [-4.43, 5.45, 46.47], [-3.57, 2.85, 46.47], [-5.32, 3.71, 44.29], [-2.71, 4.58, 44.49], [-2.75, 4.56, 42.11], [-4.42, 5.47, 42.31], [-3.57, 2.87, 42.31], [-5.32, 3.71, 40.09], [-2.71, 4.58, 40.28], [-2.75, 4.56, 37.9], [-4.42, 5.47, 38.1], [-3.57, 2.87, 38.11], [-5.32, 3.71, 35.93], [-2.73, 4.58, 36.05], [-2.73, 4.56, 33.76], [-4.45, 5.44, 33.88], [-3.6, 2.85, 33.87], [-5.31, 3.72, 31.76], [-2.71, 4.56, 31.92]], "relaxed_positions_A": [[-0.01, 8.64, 7.0], [-6.77, 4.32, 7.12], [-1.88, 4.32, 7.12], [-2.16, 6.48, 8.67], [-2.17, 2.16, 8.68], [-0.0, 2.15, 10.22], [-0.01, 6.5, 10.23], [-4.32, 4.32, 11.74], [-8.64, 4.32, 11.74], [-6.48, 4.32, 13.27], [-2.16, 4.32, 13.27], [-6.48, 2.16, 14.8], [-2.16, 2.16, 14.8], [0.0, 2.16, 16.32], [0.0, 6.48, 16.32], [0.0, 0.0, 17.85], [0.0, 4.32, 17.85], [-6.48, 4.32, 19.38], [-2.16, 4.32, 19.38], [-2.16, 6.48, 20.91], [-2.16, 2.16, 20.91], [0.0, 2.16, 22.44], [0.0, 6.48, 22.44], [0.0, 0.0, 23.96], [0.0, 4.32, 23.96], [-6.52, 4.31, 25.55], [-2.13, 4.35, 25.55], [-6.43, 2.05, 27.04], [-6.42, 6.54, 27.05], [-8.68, 1.86, 28.58], [-8.62, 6.74, 28.6], [-8.65, 4.3, 28.11], [-4.33, 4.31, 7.0], [-2.45, 8.64, 7.12], [-6.21, 8.64, 7.12], [-6.49, 2.16, 8.67], [-6.49, 6.48, 8.68], [-4.33, 6.47, 10.22], [-4.33, 2.17, 10.23], [-8.64, 8.64, 11.74], [-4.32, 8.64, 11.74], [-2.16, 0.0, 13.27], [-6.48, 8.64, 13.27], [-2.16, 6.48, 14.8], [-6.48, 6.48, 14.8], [-4.32, 6.48, 16.32], [-4.32, 2.16, 16.32], [-4.32, 4.32, 17.85], [-4.32, 0.0, 17.85], [-2.16, 0.0, 19.38], [-6.48, 0.0, 19.38], [-6.48, 2.16, 20.91], [-6.48, 6.48, 20.91], [-4.32, 6.48, 22.44], [-4.32, 2.16, 22.44], [-4.32, 4.32, 23.96], [-4.32, 0.0, 23.96], [-2.17, 8.64, 25.45], [-6.47, -0.02, 25.45], [-2.22, 6.59, 27.07], [-2.24, 2.09, 27.02], [-4.31, 6.26, 28.6], [-4.34, 2.45, 28.56], [-4.31, 0.05, 29.45], [-7.82, 1.83, 50.52], [-0.82, 2.72, 50.65], [0.06, 0.13, 50.67], [-1.7, 0.96, 48.68], [-7.77, 1.84, 48.65], [-7.78, 1.84, 46.45], [-0.87, 2.71, 46.54], [0.0, 0.11, 46.57], [-1.71, 0.97, 44.5], [-7.77, 1.84, 44.57], [-7.77, 1.84, 42.29], [-0.86, 2.71, 42.39], [0.0, 0.11, 42.44], [-1.71, 0.98, 40.34], [-7.77, 1.84, 40.42], [-7.76, 1.84, 38.11], [-0.85, 2.7, 38.22], [0.01, 0.12, 38.28], [-1.72, 1.0, 36.17], [-7.75, 1.83, 36.25], [-7.76, 1.84, 33.93], [-0.84, 2.69, 34.05], [0.01, 0.12, 34.09], [-1.75, 1.02, 32.02], [-7.76, 1.85, 32.1], [-4.36, 0.09, 50.55], [-5.97, 0.99, 50.65], [-5.12, 7.06, 50.65], [-6.94, -0.76, 48.66], [-4.31, 0.12, 48.58], [-4.32, 0.11, 46.66], [-6.03, 0.98, 46.54], [-5.17, 7.04, 46.54], [-6.92, -0.76, 44.47], [-4.31, 0.12, 44.4], [-4.31, 0.12, 42.56], [-6.04, 0.98, 42.39], [-5.18, 7.03, 42.39], [-6.91, -0.75, 40.31], [-4.31, 0.11, 40.22], [-4.31, 0.11, 38.4], [-6.04, 0.97, 38.23], [-5.18, 7.03, 38.23], [-6.92, -0.76, 36.16], [-4.32, 0.1, 36.04], [-4.31, 0.1, 34.25], [-6.02, 0.96, 33.98], [-5.18, 7.04, 33.97], [-6.89, -0.76, 32.0], [-4.31, 0.09, 31.55], [-0.9, 7.01, 50.52], [-2.55, -0.73, 50.65], [-1.68, 5.3, 50.64], [-3.46, 6.16, 48.68], [-0.86, 7.02, 48.65], [-0.86, 7.02, 46.45], [-2.6, -0.74, 46.54], [-1.73, 5.28, 46.54], [-3.45, 6.16, 44.5], [-0.87, 7.02, 44.57], [-0.86, 7.02, 42.29], [-2.59, -0.75, 42.4], [-1.73, 5.29, 42.39], [-3.45, 6.15, 40.34], [-0.86, 7.03, 40.42], [-0.86, 7.03, 38.11], [-2.59, -0.75, 38.23], [-1.72, 5.3, 38.22], [-3.44, 6.13, 36.17], [-0.86, 7.04, 36.25], [-0.86, 7.03, 33.94], [-2.6, -0.74, 33.99], [-1.71, 5.32, 34.06], [-3.45, 6.14, 32.02], [-0.84, 7.04, 32.1], [-6.1, 5.28, 50.52], [-7.72, 6.18, 50.67], [-6.85, 3.59, 50.67], [0.02, 4.44, 48.66], [-6.03, 5.31, 48.66], [-6.05, 5.3, 46.45], [-7.77, 6.16, 46.56], [-6.9, 3.57, 46.57], [0.02, 4.44, 44.47], [-6.04, 5.3, 44.57], [-6.05, 5.3, 42.29], [-7.77, 6.16, 42.44], [-6.91, 3.57, 42.44], [0.0, 4.43, 40.31], [-6.05, 5.3, 40.42], [-6.05, 5.3, 38.11], [-7.78, 6.16, 38.27], [-6.91, 3.57, 38.28], [-0.02, 4.42, 36.14], [-6.06, 5.31, 36.25], [-6.06, 5.28, 33.93], [-7.77, 6.17, 34.08], [-6.91, 3.57, 34.09], [-0.05, 4.42, 32.01], [-6.09, 5.27, 32.09], [-2.63, 3.56, 50.54], [-4.25, 4.44, 50.65], [-3.39, 1.86, 50.63], [-5.21, 2.72, 48.68], [-2.59, 3.56, 48.58], [-2.59, 3.57, 46.66], [-4.3, 4.43, 46.54], [-3.45, 1.84, 46.51], [-5.2, 2.71, 44.5], [-2.59, 3.56, 44.4], [-2.59, 3.56, 42.56], [-4.31, 4.43, 42.4], [-3.45, 1.84, 42.35], [-5.18, 2.71, 40.34], [-2.59, 3.56, 40.19], [-2.59, 3.56, 38.35], [-4.32, 4.43, 38.22], [-3.45, 1.83, 38.17], [-5.16, 2.72, 36.17], [-2.6, 3.56, 36.03], [-2.59, 3.57, 34.08], [-4.34, 4.44, 34.05], [-3.47, 1.8, 33.96], [-5.12, 2.7, 32.0], [-2.56, 3.59, 32.11]], "largest_force_eV_per_A": 0.021}, "notes_on_the_results": {"warnings": ["CdSe's bare levels, and so the dipole, are those of its partly filled plane, and may be far from a real surface's. So may the line-up, where the crystals hardly bond.", "Alone, the slab of BaTiO₃ carries a field, by which its bare levels were moved 0.28 eV.", "In the slab of BaTiO₃, the elements' potentials have shifted from the bulk's by amounts that differ by 0.25 eV, and their mean places its edges.", "Alone, the slab of BaTiO₃ has states deep in its gap, as a face that isn't fully reconstructed does. Its bare levels, the dipole and the work may therefore be far from a real surface's, and so may the line-up where the crystals hardly bond.", "The joined cell has rearranged, moving an atom of Cd in CdSe by 2.0 Å, and another search could end elsewhere.", "The crystals have begun to react or mix, and the values include that. These atoms have lost at least half of their shortest bonds to their own crystal, and are bonded to the other: 1 O of BaTiO₃ (from Ti to Cd).", "Alone, the slab of CdSe has rearranged, moving an atom of Cd by 1.4 Å. Its bare levels are that slab's, and the work is measured against it.", "In the joined cell, through much of the slab of BaTiO₃, some distances between neighbours have changed by about 0.3 Å beyond any strain, so it may no longer have the structure that is named.", "The film is thin, and has vacuum above it, so one under an electrode could keep more polarisation. Where the cell is wide enough, it may have lost its field by splitting into columns that are polarised in opposite directions, in a pattern that depends on the cell and can differ between the joined cell and the film alone. The comparison with measurements had nearly rigid films, and doesn't test a freed one.", "The pairs of endings were ranked with nearly rigid films, and another could come first if its film were freed too. The standard errors don't allow for that, or for a tie.", "In r²SCAN+rVV10 the joined cell has next to no gap, so charge may have passed between the crystals, which can keep the film polarised there. Its structure and bonding are less sure for that.", "Only the first pair of endings had its film freed, so the others' values aren't given."], "why_null": "Values of other_endings, valence_offset_eV, conduction_offset_eV, work_of_separation_J_per_m2, interface_dipole_eV and alignment that aren't known to be sound are left out."}, "run_times": ["structure search with the learned potential PET-MAD and D3 (189 atoms): 568 s on 16 vCPUs (AMD EPYC).", "r²SCAN+rVV10 potentials and edges of a bulk crystal in our DFT code, 2 runs (2 to 5 atoms): 6 to 17 s each on 16 vCPUs (Intel Xeon).", "HSE06 band edges of a bulk crystal in our DFT code, 2 runs (2 to 5 atoms): 11 to 19 s each on 16 vCPUs (Intel Xeon).", "r²SCAN+rVV10 relaxation of a slab in our DFT code, 6 runs (64 to 189 atoms): 47 to 2,184 s each on 16 vCPUs (AMD EPYC, Intel Xeon).", "r²SCAN+rVV10 single point of a slab in our DFT code, 3 runs (189 atoms): 466 to 1,260 s each on 60 vCPUs (AMD EPYC, Intel Xeon).", "r²SCAN+rVV10 single point of a slab in our DFT code, 3 runs (64 to 125 atoms): 207 to 267 s each on 16 vCPUs (AMD EPYC, Intel Xeon).", "r²SCAN+rVV10 relaxation of a slab in our DFT code (125 atoms): 1,585 s on 16 vCPUs (Intel Xeon).", "r²SCAN+rVV10 single point of a slab in our DFT code (125 atoms): 640 s on 16 vCPUs (AMD EPYC).", "r²SCAN+rVV10 single point of a slab in our DFT code, 2 runs (189 atoms): 474 to 854 s each on 32 vCPUs (Intel Xeon).", "r²SCAN+rVV10 single point of a slab in our DFT code, 3 runs (64 to 125 atoms): 108 to 476 s each on 16 vCPUs (Intel Xeon).", "potentials and band edges of a bulk crystal in our DFT code, in r²SCAN+rVV10, 2 runs (2 to 5 atoms): 5 to 8 s each on 16 vCPUs (AMD EPYC, Intel Xeon).", "r²SCAN+rVV10 relaxation of a slab in our DFT code, by its own optimiser, 2 runs (125 to 189 atoms): 354 to 935 s each on 32 vCPUs (Intel Xeon).", "HSE06 band edges of CdSe, at listed points and over the zone, in our DFT code (2 atoms): 10 s on 16 vCPUs (AMD EPYC).", "HSE06 band edges of BaTiO₃, at listed points and over the zone, in our DFT code (5 atoms): 12 s on 16 vCPUs (Intel Xeon)."]}